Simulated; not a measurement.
{"material": "amorphous Si₇₃Y₂₇ oxide", "family": "silicate, aluminate and oxynitride glasses", "design": {"Al": 0, "Mg": 0, "Sr": 0, "La": 0, "Y": 27, "Sc": 0, "Ta": 0, "Ti": 0, "nitrogen": 0}, "nominal_atomic_percent": {"Si": 25.48, "Y": 9.42, "O": 65.1}, "method": "One small cell of this glass, which a learned potential quenched from the melt. r²SCAN in the DFT code relaxed the atoms without spin, in a cell whose volume the potential had set, and HSE06 was run on the result. A gap lies between a cell's highest filled and lowest empty levels at Γ, so tail and defect states count. The formation energy is from the elements' crystals and O₂ and N₂ molecules, with no correction. The quench is many orders of magnitude faster than any real melt's, and the glass has no hydrogen or pores, so a deposited film may be denser or lighter. This composition may crystallise or unmix when it is really melted.", "check_against_measurements": "None of these values has been checked against measurements.", "atoms_in_the_cell": {"O": 54, "Si": 21, "Y": 8}, "shows_crystalline_order": false, "formation_energy_ev_per_atom": -3.126, "r2scan_gap_ev": 4.747, "hse06_gap_ev": 5.815, "relaxation": {"converged": true, "steps": 11, "energy_change_ev": -0.158, "largest_force_left_ev_per_angstrom": 0.051}, "structure_from_the_learned_potential": {"cubic_cell_side_angstrom": 10.63, "positions_angstrom": {"O": [[2.968, 8.108, 9.105], [6.535, 3.163, 0.936], [6.32, 7.885, 5.195], [1.975, 3.905, 2.962], [9.633, 3.067, 7.187], [1.006, 2.396, 9.348], [6.423, 2.744, 7.84], [4.322, 9.127, 7.113], [0.141, 7.634, 3.0], [10.137, 6.117, 9.906], [8.328, 7.418, 1.198], [4.703, 0.987, 2.703], [1.372, 4.69, 0.564], [0.939, 9.015, 5.042], [1.682, 6.501, 4.729], [3.181, 6.672, 6.866], [2.17, 10.62, 9.844], [6.473, 0.154, 8.126], [3.674, 9.316, 0.744], [4.631, 1.518, 9.506], [8.921, 2.198, 1.049], [8.526, 4.831, 1.624], [3.956, 10.239, 4.821], [2.933, 1.962, 4.429], [10.496, 5.651, 7.27], [5.444, 7.124, 8.181], [1.151, 8.427, 0.448], [2.212, 0.018, 2.826], [3.98, 4.253, 1.297], [4.357, 6.261, 4.474], [4.653, 4.847, 9.495], [9.019, 4.631, 5.217], [9.439, 10.481, 3.55], [2.456, 2.229, 0.862], [4.45, 1.182, 6.885], [8.043, 6.335, 7.234], [4.971, 8.243, 2.865], [8.327, 3.988, 9.737], [4.171, 6.835, 0.818], [8.038, 8.463, 9.334], [2.164, 0.029, 6.706], [6.392, 5.74, 0.475], [0.255, 0.711, 0.693], [8.63, 10.019, 0.826], [2.842, 4.364, 5.458], [0.404, 9.0, 7.67], [6.191, 8.775, 0.607], [10.293, 0.394, 6.097], [9.109, 0.92, 9.345], [0.561, 3.077, 4.959], [9.722, 7.179, 5.355], [7.919, 10.305, 5.901], [8.725, 2.004, 5.031], [6.667, 6.287, 3.056]], "Si": [[7.769, 8.712, 0.271], [5.445, 1.432, 8.148], [3.958, 7.685, 7.883], [1.511, 1.343, 10.4], [2.09, 3.307, 4.481], [2.372, 3.804, 1.415], [9.263, 5.873, 6.232], [8.053, 3.52, 0.651], [4.781, 8.295, 1.279], [9.046, 0.36, 4.977], [3.454, 0.618, 3.623], [3.717, 10.486, 6.378], [3.066, 5.971, 5.403], [9.719, 3.193, 5.574], [0.79, 9.902, 6.431], [2.445, 9.08, 10.315], [9.279, 0.814, 0.274], [7.458, 6.087, 1.68], [4.75, 5.402, 0.346], [0.471, 7.531, 4.57], [5.606, 7.204, 3.962]], "Y": [[10.499, 4.147, 8.975], [8.248, 1.345, 7.513], [0.22, 6.44, 1.163], [0.429, 9.774, 2.381], [6.553, 4.944, 8.542], [6.704, 8.741, 7.083], [9.822, 7.526, 8.464], [4.831, 1.975, 0.893]]}}, "structure_relaxed_by_dft": {"cubic_cell_side_angstrom": 10.63, "positions_angstrom": {"O": [[2.961, 8.086, 9.057], [6.59, 3.173, 0.916], [6.312, 7.87, 5.182], [2.026, 3.852, 2.955], [9.615, 3.09, 7.195], [1.054, 2.372, 9.326], [6.389, 2.721, 7.876], [4.393, 9.102, 7.121], [0.189, 7.642, 2.956], [10.189, 6.057, 9.961], [8.327, 7.461, 1.206], [4.614, 1.098, 2.838], [1.474, 4.644, 0.532], [0.906, 9.019, 5.027], [1.7, 6.518, 4.706], [3.207, 6.669, 6.836], [2.201, 10.594, 9.821], [6.483, 0.128, 8.065], [3.649, 9.266, 0.74], [4.731, 1.397, 9.603], [8.996, 2.257, 1.008], [8.559, 4.872, 1.613], [3.892, 10.238, 4.877], [2.72, 1.89, 4.571], [10.467, 5.693, 7.274], [5.461, 7.091, 8.181], [1.148, 8.401, 0.373], [2.187, 10.602, 2.869], [4.036, 4.203, 1.308], [4.365, 6.232, 4.444], [4.686, 4.807, 9.511], [8.861, 4.667, 5.302], [9.396, 10.557, 3.485], [2.497, 2.172, 0.861], [4.381, 1.169, 6.973], [8.059, 6.49, 7.238], [4.947, 8.236, 2.869], [8.349, 4.023, 9.714], [4.162, 6.787, 0.818], [8.012, 8.473, 9.356], [2.156, 10.478, 6.862], [6.409, 5.758, 0.477], [0.268, 0.677, 0.655], [8.582, 10.081, 0.807], [2.832, 4.365, 5.458], [0.081, 9.112, 7.58], [6.163, 8.77, 0.612], [10.43, 0.537, 5.923], [9.104, 0.944, 9.33], [0.463, 3.28, 4.923], [9.718, 7.144, 5.262], [8.054, 10.285, 5.928], [8.67, 2.037, 5.045], [6.676, 6.296, 3.044]], "Si": [[7.748, 8.745, 0.284], [5.441, 1.385, 8.192], [3.994, 7.665, 7.858], [1.537, 1.324, 10.381], [2.026, 3.318, 4.505], [2.437, 3.738, 1.404], [9.241, 5.938, 6.234], [8.091, 3.561, 0.633], [4.767, 8.255, 1.277], [9.089, 0.414, 4.94], [3.374, 0.631, 3.711], [3.697, 10.45, 6.448], [3.071, 5.969, 5.376], [9.631, 3.251, 5.588], [0.732, 9.927, 6.398], [2.458, 9.058, 10.276], [9.296, 0.848, 0.245], [7.483, 6.115, 1.669], [4.789, 5.362, 0.357], [0.474, 7.54, 4.536], [5.603, 7.199, 3.955]], "Y": [[10.536, 4.129, 8.938], [8.235, 1.342, 7.497], [0.389, 6.401, 1.148], [0.395, 9.785, 2.374], [6.556, 4.906, 8.521], [6.772, 8.708, 7.081], [9.814, 7.519, 8.553], [4.908, 1.946, 0.966]]}}, "run_times": ["a learned potential's quench at 7 K/ps in LAMMPS, 4 melts to a run, 4 runs (401 atoms): 3,429 to 5,124 s each on 4 vCPUs (AMD EPYC).", "a learned potential's quench of 6 small cells in LAMMPS (80 atoms): 300 s on 4 vCPUs (AMD EPYC).", "r²SCAN relaxation, 6 runs (78 to 83 atoms): 43 to 72 s each on 16 vCPUs (AMD EPYC, Intel Xeon).", "r²SCAN single point, 6 runs (78 to 83 atoms): 6 to 10 s each on 16 vCPUs (AMD EPYC, Intel Xeon).", "HSE06 single point, 6 runs (78 to 83 atoms): 12 to 21 s each on 16 vCPUs (AMD EPYC)."]}